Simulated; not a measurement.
{"formula": "Cs2TiNb6O18", "space_group": "P-3m1", "property": "Bader charges", "method": {"name": "r²SCAN, with Bader's analysis of the density", "program": "our DFT code", "known_error": "In our tests on over 100 crystals, our DFT code's and VASP's mean charges of an element differed by 0.01 e in the median, and by about 0.3 e at most, in perchlorates, where our DFT code's match a calculation with all the electrons."}, "notes": ["Sites are numbered by element in the order of the structure's list, and are given only where an element's atoms differ by 0.05 e or more.", "A Bader charge is not an oxidation state: in a salt it's usually smaller, and in an alloy it also counts how the atoms share the space.", "Our own script averages the atoms' charges, and gives any maximum of the density on a bond between two like atoms of a non-metal or metalloid to those atoms.", "The remaining notes are on the crystal's structure and ground state.", "In a wide-gap oxide of Ti, V, Nb, Ta, Mo or W, the gap in r²SCAN is typically 0 to 15% below the measured edge of absorption, by our tests."], "structure": {"cell": {"a": 7.583, "c": 8.168}, "sites": [["Cs", "2d", "1/3", "2/3", 0.1358], ["Ti", "1a", 0, 0, 0], ["Nb", "6i", 0.1684, 0.8316, 0.6496], ["O", "6i", 0.1211, 0.8789, 0.8623], ["O", "6i", 0.1429, 0.8571, 0.3984], ["O", "6i", 0.4485, 0.5515, 0.6631]], "relaxed_in": "r²SCAN", "starting_structure": "a guess, made by putting other elements into another crystal's structure, and relaxing or resizing it with learned potentials"}, "values": {"mean_charges_e": {"Cs": 0.92, "Ti": 2.42, "Nb": 2.87, "O": -1.19}, "charges_of_unlike_sites_e": {"O1": -1.13, "O2": -1.28, "O3": -1.17}, "mean_basin_volumes_Å3": {"Cs": 38.3, "Ti": 6.8, "Nb": 9.3, "O": 14.8}}, "ground_state": {"method": "r²SCAN", "program": "our DFT code", "energy_above_hull_meV_per_atom": 0, "magnetic_order": "none"}, "run_times": {"this_property": ["Our DFT code, r²SCAN single point with Bader charges (27 atoms, 5×5×5 k-mesh): 17 s on 16 vCPUs (Intel Xeon)."]}}